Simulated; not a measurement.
{"formula": "LuTa6Cl18", "space_group": "R-3", "property": "magnetic ground state among collinear orders", "method": {"name": "r²SCAN+rVV10", "program": "dft", "known_error": "On insulators without a U in our tests, it told rightly whether a magnet has a net moment or is an antiferromagnet in 124 of 135, missed measured ordered moments by 0.4 μB on average, and gave an order to 9 of 22 that really have none. Its competing phases and elements may have used any of our builds. Put on one zero, their energies agreed within 0.13 meV per atom in nine of ten, but about one magnetic run in fifty ended in another state."}, "notes": ["The moments are spins alone, and a site's is that within a sphere whose radius is about 0.4 of its atom's shortest bond.", "A label such as Cl2 counts that element's sites, in the structure's order.", "The values leave out spin–orbit coupling."], "caution": "Some of these results are doubtful; see the notes after them.", "structure": {"cell": {"a": 9.197, "c": 25.087}, "sites": [["Lu", "3a", 0, 0, 0], ["Ta", "18f", 0.042, 0.1995, 0.5473], ["Cl", "18f", 0.0306, 0.2442, 0.9407], ["Cl", "18f", 0.0489, 0.2344, 0.389], ["Cl", "18f", 0.0524, 0.2462, 0.1674]], "relaxed_in": "r²SCAN+rVV10", "starting_structure": "a guess, made by putting other elements into another crystal's structure, and relaxing or resizing it with learned potentials"}, "values": {"magnetic_order": "antiferromagnetic", "kind_of_order_is_decided_in_this_method": true, "net_moment_μB_per_formula_unit": 0.0, "site_moments_μB": {"Ta": [0.06, -0.06], "Cl2": [0.02, -0.02], "Cl3": [0.02, -0.02]}, "list_of_orders": [{"order": "the ground state's order (spins opposed in none of the Ta–Ta pairs at 6.41 Å and all at 6.97 Å)", "energy_meV_per_magnetic_atom": -0.4}, {"order": "spins opposed in 2/3 of the Ta–Ta pairs at 6.41 Å and 2/3 at 6.97 Å", "energy_meV_per_magnetic_atom": -0.3}, {"order": "spins opposed in 2/3 of the Ta–Ta pairs at 6.41 Å and 1/3 at 6.97 Å", "energy_meV_per_magnetic_atom": -0.2}, {"order": "parallel spins", "energy_meV_per_magnetic_atom": 0}]}, "ground_state": {"method": "r²SCAN+rVV10", "program": "dft", "energy_above_hull_meV_per_atom": 0}, "notes_on_the_results": {"notes": ["By their coarse meshes of k-points, the list's energies can be several meV off.", "Spins are parallel out to 6.51 Å, and opposed in all of the Ta–Ta pairs at 6.97 Å and in all at 7.07 Å. Each spin is spread over several atoms or lies between them. The spin density's absolute value adds up to 1.15 μB per formula unit, and the moments within atomic spheres, without their signs, to 0.57. The state that counts as parallel spins has a net moment of 1.00 μB per formula unit.", "This is the lowest state found from six collinear starts. The list's distances and energies, per Ta, are from rougher runs with fewer k-points, on the structure relaxed from parallel spins. With the full k-points, and relaxed only where that promised a gain, this state lies 0.2 meV per Ta below parallel spins. Relaxing this order promised next to no gain, so its structure is the one to which the parallel start relaxed. The list leaves out the starts that lost their opposed spins, or that were compared only on other k-points. On the structure relaxed from parallel spins, this order lies 0.2 meV per Ta below them with the full k-points, and 0.2 below them with a finer mesh.", "The ground state's band edges weren't searched for again with spin–orbit coupling, so its gap with that may be too wide.", "In r²SCAN+rVV10, a gap as narrow as this crystal's is often half the real one, or less."]}}